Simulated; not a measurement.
{"formula": "Sr2RhGe2", "space_group": "C2/m", "property": "orbital make-up of the electronic states", "method": {"name": "r²SCAN, with Löwdin's projections of the states", "program": "our DFT code", "known_error": "In our tests on 61 crystals, our DFT code and VASP agreed within 0.05 eV on a centre and 1 point on a share nine times in ten, but another choice of orbitals often changes a share by 10 to 60% of itself, and typically moves a centre by 0.1 eV, or by 0.3 for an early metal's d and 0.7 for a metal's p."}, "notes": ["Our DFT code projects the states on free atoms' orbitals, made orthogonal by Löwdin's method, and our own script averages over energy, so counts and shares are approximate.", "A shell's centre is the mean energy of the middle 80% of its filled states, over all its element's atoms, and its marks are the means around their 10% and 90% points. Its count includes its share of the bonds, so a formally empty shell has one too.", "Energies are from the Fermi level, and states are counted down to −12 eV, or −17 for Ge 4s and Ge 4p. A shell may have gaps between its marks, so its centre is a mean and needn't be a level. Weight in a distant band can pull a mark far out, and the centre too.", "Densities of states are of both spins, and are converged to about 5%, except beside narrow peaks and in dips. Those at the Fermi level are averaged over about 0.1 eV, so beside a steep edge they take in its tail.", "The rest of the states lies in shells that aren't named, such as most elements' outer s, or in no orbital, as between the atoms. Most metals' empty p shells aren't projected on, so their neighbours' counts and shares take in part of that weight.", "The empty d shell of Sr is projected on for the shares, and not for the counts.", "The d shell of Sr is wide enough to take in part of the neighbours' states, so its weight at the Fermi level can be too high."], "caution": "The crystal's structure or ground state is in some doubt; see the notes after the results.", "values": {"filled_shells": {"Rh 4d": {"electrons_per_atom": 8.5, "centre_eV": -2.52, "lower_mark_eV": -4.0, "upper_mark_eV": -1.0}, "Ge 4s": {"electrons_per_atom": 1.6, "centre_eV": -8.38, "lower_mark_eV": -9.4, "upper_mark_eV": -4.8}, "Ge 4p": {"electrons_per_atom": 3.4, "centre_eV": -2.19, "lower_mark_eV": -4.1, "upper_mark_eV": -0.5}}, "states_at_the_fermi_level_per_eV_per_atom": 0.4, "mean_states_per_eV_per_atom_in_ranges_from_the_fermi_level": {"−1.5 to 0 eV": 0.64, "−0.3 to 0 eV": 0.55, "0 to 0.3 eV": 0.35, "0 to 1.5 eV": 0.52}, "shares_at_the_fermi_level_percent": {"Ge 4p": 36, "Sr 4d": 32, "Rh 4d": 22, "Ge 4s": 2, "the rest": 7}, "states_at_the_fermi_level_per_eV_per_atom_of_its_element": {"Sr 4d": 0.32, "Rh 4d": 0.44, "Ge 4s": 0.02, "Ge 4p": 0.37}}, "structure": {"cell": {"a": 11.887, "b": 4.443, "c": 10.858, "beta": 120.01}, "sites": [["Sr", "4i", 0.0043, 0, 0.1695], ["Sr", "4i", 0.1814, 0, 0.6043], ["Rh", "4i", 0.2796, 0, 0.1223], ["Ge", "4i", 0.3278, 0, 0.9292], ["Ge", "4i", 0.5012, 0, 0.6255]], "relaxed_in": "r²SCAN", "starting_structure": "a guess, made by putting other elements into a known structure and scaling its cell"}, "ground_state": {"method": "r²SCAN", "program": "our DFT code", "energy_above_hull_meV_per_atom": 71, "magnetic_order": "none"}, "notes_on_the_results": {"notes": ["Within 1.5 eV of the Fermi level the density of states, per eV and atom and averaged over about 0.1 eV, is highest (0.86) at −0.95 eV. Within 1.5 eV of the Fermi level it is lowest (0.33) at +0.10 eV.", "The remaining notes are on the crystal's structure and ground state.", "The crystal's relaxation moved far from the starting structure."]}, "run_times": {"this_property": ["Our DFT code, r²SCAN single point with density of states, 2 runs (10 atoms, 9×9×9 k-mesh, 16×16×16 k-mesh for the density of states): 1.9 to 2.1 min each on 16 vCPUs (AMD EPYC).", "Of these, the runs added for the analysis of the shells (methods run: r²SCAN) used 31 vCPU-minutes.", "Of these, the runs added for the analysis of the Fermi level (methods run: r²SCAN) used 33 vCPU-minutes.", "A calculation may also rest on runs that weren't added for it."]}}